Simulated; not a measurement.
{"property": "segregation of a dopant, solute or vacancy to a planar fault", "host": "Ru", "host_structure": "hcp", "fault": "I2 stacking fault on (0 0 0 1)", "guest": "interstitial F", "series": ["Interstitials at the I2 stacking fault on (0 0 0 1) in hcp Ru"], "definition": "A segregation energy is that of the cell with the guest at a site, less that with it at the reference, 12.4 Å from the fault's middle. A negative one means that the fault binds the guest.", "method": "r²SCAN, with plane waves and PAW, in a fixed periodic cell of 144 sites, in which the faults lie 26 Å apart and the guest 9.4 Å from its images. The learned potential PET-MAD, which knows no charge, relaxed 13 starts, in the empty spheres near the fault and far from it. r²SCAN relaxed every atom from 6 starts, among them the potential's lowest forms, keeping each start's symmetry. The plane waves faded out smoothly about a cutoff of 570 eV, with Gaussian smearing of 0.2 eV, and energies are taken to zero width. It was relaxed on 4×4×1 k-points, and its energy is on 7×7×2. The DFT code's search for lower electronic states ran on each final structure, on the coarser mesh, and included magnetic ones. PBEsol and RPBE repeated the main sites as single points on r²SCAN's structures, at 510 and 510 eV. The structures were scaled by 0.996 for PBEsol and 1.011 for RPBE, which brings the pure host to that functional's own volume. There is no spin–orbit coupling, and no vibration or temperature. Neighbours are listed out to 3.22 Å, or to 1.22 times the nearest one's distance if that is more.", "known_errors": "These segregation energies haven't been checked against measurements. Wider or longer cells, or denser k-meshes, moved the energies of ten substitutional solutes in nonmagnetic elemental metals by 0.005 eV (5%) on average, and at most by 0.02. Larger cells weren't tried in compounds. A search with three times the starts and no symmetry changed one of 13 cases drawn at random, none of them an interstitial, by over 0.01 eV. That was Ni in TiN, by 0.06, which can leave its site in several directions. A metal's expansion is an estimate, corrected by the finer mesh's stress and a guessed stiffness, and can differ by 0.05 Å from its relaxed structure's.", "segregation_energy_on_the_lowest_site_found_in_the_fault's_own_layers_eV": {"r2SCAN": -1.762, "PBEsol": -1.683, "RPBE": -1.611}, "agreement": "The methods agree on the sign. They span 0.151, or 9% of their mean size.", "sites": [{"height_ang": 0.0, "segregation_energy_eV": {"r2SCAN": -0.786}, "r2SCAN": {"neighbours_ang": "2 Ru at 2.151, 4 Ru at 2.159", "bader_charge_e": -0.74, "segregation_on_the_coarser_mesh_eV": -0.824}}, {"height_ang": -0.51, "segregation_energy_eV": {"r2SCAN": -1.762, "PBEsol": -1.683, "RPBE": -1.611}, "r2SCAN": {"neighbours_ang": "1 Ru at 1.975, 3 Ru at 2.003, 1 Ru at 3.148, 6 Ru at 3.156, 3 Ru at 3.162, 2 Ru at 3.168", "bader_charge_e": -0.7, "segregation_on_the_coarser_mesh_eV": -1.712}}, {"height_ang": -1.57, "segregation_energy_eV": {"r2SCAN": -1.496}, "r2SCAN": {"neighbours_ang": "1 Ru at 1.995, 3 Ru at 2.005, 1 Ru at 3.121, 5 Ru at 3.129, 2 Ru at 3.167, 2 Ru at 3.175, 2 Ru at 3.183", "bader_charge_e": -0.7, "segregation_on_the_coarser_mesh_eV": -1.475}}, {"height_ang": -3.88, "segregation_energy_eV": {"r2SCAN": 0.449}, "r2SCAN": {"neighbours_ang": "3 Ru at 1.995, 3 Ru at 2.311, 1 Ru at 3.167, 2 Ru at 3.172, 2 Ru at 3.199, 1 Ru at 3.206", "bader_charge_e": -0.73, "segregation_on_the_coarser_mesh_eV": 0.457}}, {"height_ang": -11.1, "segregation_energy_eV": {"r2SCAN": 0.291}, "r2SCAN": {"neighbours_ang": "3 Ru at 2.003, 3 Ru at 2.308, 3 Ru at 3.177, 2 Ru at 3.220", "bader_charge_e": -0.74, "segregation_on_the_coarser_mesh_eV": 0.296}}, {"height_ang": 12.41, "role": "the reference", "stands_at_eV": 0.0, "r2SCAN": {"neighbours_ang": "1 Ru at 1.933, 3 Ru at 1.983, 1 Ru at 2.803, 2 Ru at 3.089, 4 Ru at 3.096, 3 Ru at 3.161", "bader_charge_e": -0.7}}], "relaxation_volume_at_the_reference_from_the_cell's_pressure_r2SCAN_ang3": 13.6, "clean_fault_r2SCAN": {"energy_mJ_per_m2": 661, "expansion_along_the_normal_ang": 0.08, "volume_for_each_site_ang3": 13.54}, "perfect_crystal_r2SCAN": {"space_group": "P6_3/mmc (194)", "unstrained_cell_to_which_the_indices_refer": {"a_ang": 2.704, "b_ang": 2.704, "c_ang": 4.263, "alpha": 90.0, "beta": 90.0, "gamma": 120.0}, "bulk_modulus_at_fixed_shape_and_sites_GPa": 338}, "structures_r2SCAN": {"about": "The atoms are those nearest the guest, in Å from it, with z along the fault's normal.", "cell_ang": [[8.113, -4.684, 0.0], [0.0, 9.368, 0.0], [-1.352, -0.781, 25.654]], "at_a_height_of_-0.51_ang": ["F 0.000 0.000 0.000", "Ru 0.007 0.004 1.975", "Ru -0.007 1.878 -0.692", "Ru 1.623 -0.945 -0.692", "Ru -1.629 -0.940 -0.690", "Ru 2.675 1.545 -0.603", "Ru -1.350 0.784 -2.741", "Ru 0.004 -1.561 -2.741", "Ru -1.332 -2.345 1.637", "Ru -2.697 0.019 1.637", "Ru -0.004 -3.099 -0.601", "Ru -2.686 1.546 -0.601", "Ru 1.360 0.785 -2.743", "Ru 1.353 -2.346 1.635", "Ru -1.355 2.344 1.635", "Ru 1.373 2.342 1.634", "Ru 2.715 0.018 1.634", "Ru -1.398 0.808 3.827", "Ru 0.001 -1.615 3.827", "Ru 1.402 0.810 3.831", "Ru -2.739 -1.582 -2.793", "Ru -1.347 3.956 -0.607", "Ru 2.753 -3.145 -0.607", "Ru 2.751 -1.582 -2.792", "Ru 0.005 3.173 -2.792"], "at_the_reference": ["F 0.000 0.000 0.000", "Ru 0.002 0.001 1.933", "Ru -1.572 0.908 -0.797", "Ru 0.000 -1.815 -0.797", "Ru 1.572 0.908 -0.796", "Ru 0.000 0.000 -2.803", "Ru -2.696 0.018 1.509", "Ru -1.333 -2.343 1.509", "Ru 1.343 -2.343 1.510", "Ru -1.358 2.335 1.510", "Ru 2.705 0.017 1.509", "Ru 1.367 2.334 1.509", "Ru -2.678 -1.546 -0.652", "Ru 2.678 -1.547 -0.651", "Ru -0.001 3.093 -0.651", "Ru -1.381 -2.367 -2.835", "Ru -2.740 -0.013 -2.835", "Ru 1.384 -2.366 -2.836", "Ru -1.357 2.382 -2.836", "Ru 1.360 2.382 -2.836", "Ru 2.743 -0.013 -2.836", "Ru -1.419 0.824 3.723", "Ru 0.004 -1.641 3.723", "Ru 1.427 0.824 3.721", "Ru 4.076 0.788 -0.655", "Ru -2.720 3.136 -0.657", "Ru 1.356 -3.924 -0.657", "Ru 2.720 3.136 -0.655", "Ru -2.706 -1.562 3.633", "Ru 2.713 -1.562 3.632"]}, "run_times": ["r²SCAN relaxation of the perfect crystal, in the DFT code (2 atoms): 19 s on 8 vCPUs (AMD EPYC).", "r²SCAN relaxation of a fault, with single points of it and of the perfect crystal, in the DFT code (12 atoms): 246 s on 16 vCPUs (AMD EPYC).", "a search of a guest's sites and forms on the learned potential PET-MAD (144 atoms): 57 s on 16 vCPUs (AMD EPYC).", "r²SCAN runs of the wide cell without a guest, in the DFT code, 2 runs (144 atoms): 155 to 395 s each on 16 vCPUs (AMD EPYC).", "r²SCAN relaxation and single point of a guest at one site, in the DFT code, 5 runs (145 atoms): 1,830 to 2,175 s each on 32 vCPUs (AMD EPYC).", "r²SCAN relaxation and single point of a guest at one site, in the DFT code (145 atoms): 2,721 s on 16 vCPUs (AMD EPYC).", "PBEsol search for the perfect crystal's volume, in the DFT code (2 atoms): 7 s on 8 vCPUs (AMD EPYC).", "PBEsol single points on r²SCAN's structures, in the DFT code, 2 runs (145 atoms): 1,452 to 1,940 s each on 16 vCPUs (AMD EPYC, Intel Xeon).", "RPBE search for the perfect crystal's volume, in the DFT code (2 atoms): 9 s on 8 vCPUs (AMD EPYC).", "RPBE single points on r²SCAN's structures, in the DFT code (145 atoms): 1,551 s on 16 vCPUs (AMD EPYC).", "RPBE single points on r²SCAN's structures, in the DFT code (145 atoms): 1,117 s on 32 vCPUs (AMD EPYC)."]}